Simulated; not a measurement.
{"series": "The slip by [0 0 1] on (1 1 0) in B2 CoAl, by biaxial strain", "what_changes": "the biaxial strain", "about": "These values are gathered from the members' own records, and the series may have further members that aren't given here. A pair of members is compared in the methods that have both. The methods disagree on it if two put it in opposite orders, each by more than any stated margin, and it's otherwise too close to tell if one is within that margin. Signs are counted likewise. A percentage is null where the mean size is within the margin. Agreement between methods doesn't show that they're right.", "quantities": [{"quantity": "the highest energy on the straight path, in mJ/m²", "methods_and_checks": [{"for": ["−2% of biaxial strain", "+2% of biaxial strain"], "about": "r²SCAN relaxed a member in the DFT code, with plane waves and PAW, and any other functional is a single point on that structure, scaled to its own volume but for HSE06 and TASK. The strain lies in the fault's plane, and the crystal is free along the normal. The energy of slip hasn't been checked against measurements. The effect of strain or of carriers hasn't been checked against measurements."}, {"for": ["none"], "about": "r²SCAN relaxed a member in the DFT code, with plane waves and PAW, and any other functional is a single point on that structure, scaled to its own volume but for HSE06 and TASK. The energy of slip hasn't been checked against measurements."}], "members": [{"member": "−2% of biaxial strain", "r2SCAN": 2279.0, "PBEsol": 2018.0, "RPBE": 1796.0, "LDA": 2067.0}, {"member": "none", "r2SCAN": 2238.0, "PBEsol": 1990.0, "RPBE": 1768.0, "LDA": 2041.0}, {"member": "+2% of biaxial strain", "r2SCAN": 2184.0, "PBEsol": 1953.0, "RPBE": 1729.0, "LDA": 2005.0}], "agreement": {"margin": 5.0, "all methods": {"on_each_member's_sign": {"agree": 3, "disagree": 0}, "on_each_pair's_order": {"agree": 3, "disagree": 0}}, "PBEsol against r2SCAN": {"on_each_member's_sign": {"agree": 3, "disagree": 0}, "on_each_pair's_order": {"agree": 3, "disagree": 0}, "mean_difference": -247.0, "mean_absolute_difference_as_percent_of_the_mean_size": 11.0, "mean_absolute_difference_in_changes_between_members_as_percent_of_their_mean_size": 31.6}, "RPBE against r2SCAN": {"on_each_member's_sign": {"agree": 3, "disagree": 0}, "on_each_pair's_order": {"agree": 3, "disagree": 0}, "mean_difference": -469.0, "mean_absolute_difference_as_percent_of_the_mean_size": 21.0, "mean_absolute_difference_in_changes_between_members_as_percent_of_their_mean_size": 29.5}, "LDA against r2SCAN": {"on_each_member's_sign": {"agree": 3, "disagree": 0}, "on_each_pair's_order": {"agree": 3, "disagree": 0}, "mean_difference": -196.0, "mean_absolute_difference_as_percent_of_the_mean_size": 8.8, "mean_absolute_difference_in_changes_between_members_as_percent_of_their_mean_size": 34.7}}}]}